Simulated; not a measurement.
{"series": "The size of Hf on a site of Ga in crystals with a gap, at the charge +1", "what_changes": "the host", "about": "These values are gathered from the members' own records, and the series may have further members that aren't given here. A pair of members is compared in the methods that have both. The methods disagree on it if two put it in opposite orders, each by more than any stated margin, and it's otherwise too close to tell if one is within that margin. Signs are counted likewise. A percentage is null where the mean size is within the margin. Agreement between methods doesn't show that they're right.", "quantities": [{"quantity": "the relaxation volume with the Fermi level tied to the conduction band's edge, in Å³", "methods_and_checks": ["Plane-wave PAW DFT, from supercells' stresses, with each method on its own lattice. Against measurements, and as a share of their mean size, HSE06 missed the volumes of 12 dopants in Si, Ge, GaAs and diamond by 20% on average, the pressure shifts of 16 levels in Si, Ge, GaAs and InP by 19%, and the traceless dipoles of 6 defects in Si and diamond by 26%, with every clear sign right. Most of those levels' shifts are largely the band's own. No other host was checked, and so no oxide or nitride."], "members": [{"member": "In0.5Ga0.5As ordered in (001) planes", "HSE06": 29.7, "DD-r²SCAN": 29.1, "r²SCAN": 28.5}, {"member": "crystalline InGaZnO4 with Ga and Zn ordered", "HSE06": 15.1, "DD-r²SCAN": 14.7, "r²SCAN": 14.2}, {"member": "wurtzite GaN", "HSE06": 13.4, "DD-r²SCAN": 13.3, "r²SCAN": 13.1}, {"member": "zinc-blende GaAs", "HSE06": 32.3, "DD-r²SCAN": 31.8, "r²SCAN": 31.3}, {"member": "zinc-blende GaP", "HSE06": 9.7, "DD-r²SCAN": 10.1, "r²SCAN": 10.0}, {"member": "β-Ga2O3", "HSE06": 15.4, "DD-r²SCAN": 15.2, "r²SCAN": 14.9}], "agreement": {"margin": 0.7, "all methods": {"on_each_member's_sign": {"agree": 6, "disagree": 0}, "on_each_pair's_order": {"agree": 14, "disagree": 0, "too_close_to_tell": 1}}, "DD-r²SCAN against HSE06": {"on_each_member's_sign": {"agree": 6, "disagree": 0}, "on_each_pair's_order": {"agree": 14, "disagree": 0, "too_close_to_tell": 1}, "mean_difference": -0.233, "mean_absolute_difference_as_percent_of_the_mean_size": 1.9, "mean_absolute_difference_in_changes_between_members_as_percent_of_their_mean_size": 3.9}, "r²SCAN against HSE06": {"on_each_member's_sign": {"agree": 6, "disagree": 0}, "on_each_pair's_order": {"agree": 14, "disagree": 0, "too_close_to_tell": 1}, "mean_difference": -0.6, "mean_absolute_difference_as_percent_of_the_mean_size": 3.6, "mean_absolute_difference_in_changes_between_members_as_percent_of_their_mean_size": 6.2}}}]}